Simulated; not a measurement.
{"material": "P-43m Cu₃NbS₄(110) on P2₁/m PbTi₃O₇(100)", "family": "junctions of semiconductors and insulators", "design": {"substrate": "PbTi3O7", "film": "Cu3NbS4", "fit": 1}, "method": "One abrupt interface between two stoichiometric slabs in vacuum, at 0 K, with the film strained to the substrate. Indices are on the axes of each space group's standard setting. Each crystal was relaxed beforehand in r²SCAN+rVV10 in VASP. The learned potential PET-MAD ranked its faces and endings, and with D3 chose the arrangement, and but for magnetic metals and some other magnets set the film's thinning and inner displacements and each slab's far face, which DFT holds as they are. r²SCAN+rVV10 in our DFT code (PAW, 480 eV, dipole correction) relaxed up to 6 Å on each side of the interface, and the same atoms of each slab alone, for up to three pairs of endings. The values are those of the pair with the highest work of separation less the cost of its two cuts, which is the potential's. That pair's bare film is then compared, by its shape, with a table, made once beforehand, of the substrates that this library's calculations relaxed for the same cut of its face. Here the most like of them lies clearly above the lowest in a cell that tiles this one, of those with no more paired anions. So the film is also started from that lowest slab, strained to fit, and relaxed and run in the same way as the search's. It ends 0.19 J/m² lower, so the work of separation, the film's bare levels and the dipole are that film's. The field that carries the film's band edges to the interface in the joined cell is still fitted with the search's own film. Band edges are those of the unstrained bulk crystals in HSE06, plus any spin–orbit shift, lined up by the atoms' potentials in each slab's middle, and followed to the interface along any field there. The spin–orbit shifts of PbTi₃O₇ are HSE06's own, on that build. They're how far the whole zone's edges move, against the mean potential, when the coupling is turned on. The spin–orbit shifts of Cu₃NbS₄ are from r²SCAN in VASP.", "check_against_measurements": {"summary": "The valence offsets were compared with published measurements on 103 pairs, whatever face was measured, and the conduction offsets on 40, many of them derived from measured gaps. They were 0.91 and 0.93 eV off (root mean square). Half of the valence offsets were within 0.38 eV, but 19 missed by over 1 eV, and the worst by 3.9 eV. Sorted afterwards, those with a face that is said to be made neutral by a partly filled plane, or with a warning of a field, did no better than predicting no change, and those with a gap of over 6 eV were about 1.2 eV off. The work and the dipole are unchecked. About a fifth of the library was added after this comparison: most of its magnets, ordered alloys and semimetals, every crystal of over 24 atoms, and those with Pr, Nd or a noble gas.", "properties": {"valence offset": {"bar": "missed, with a mean error in a change of 0.92 eV, against a bar of 0.35 and 1.76 for predicting no change", "least_change_taken_as_resolved": "0.95 eV"}, "conduction offset": {"bar": "missed, with a mean error in a change of 0.70 eV, against a bar of 0.35 and 1.42 for predicting no change", "least_change_taken_as_resolved": "0.95 eV"}}}, "warnings": ["Nothing tests how far the two crystals would react in time, or whether this interface could be grown. Other faces, endings or oxygen contents can give very different values."], "caution": "Some of these results are doubtful; see the notes after them.", "substrate": {"formula": "PbTi3O7", "space_group": "P2_1/m", "lattice_lengths_A": [6.585, 3.808, 10.722], "face": "(100)", "cells_in_the_ending": 1, "outer_planes_before_relaxing": "PbO, O at 1.0 Å, TiO₂ at 1.6 Å, Ti at 2.0 Å (the cut goes through a plane of Pb₂O, and leaves it partly filled, with PbO)", "on_the_relaxed_bare_face": "each element's outermost atom lies at a depth of 0.0 Å for Pb, 0.3 Å for O and 1.8 Å for Ti", "hse06_gap_eV": 3.26, "r2scan_rvv10_gap_without_spin_orbit_coupling_eV": 2.32, "spin_orbit_coupling_included": true, "bare_ionisation_energy_eV": 5.7, "bare_electron_affinity_eV": 2.44}, "film": {"formula": "Cu3NbS4", "space_group": "P-43m", "lattice_lengths_A": [5.448, 5.448, 5.448], "face": "(110)", "cells_in_the_ending": 1, "outer_planes_before_relaxing": "CuS, CuNbS₂ at 1.9 Å (the cut goes through a plane of Cu₂S₂, and leaves it partly filled, with CuS)", "on_the_relaxed_bare_face": "each element's outermost atom lies at a depth of 0.0 Å for S, 1.7 Å for Nb and 1.9 Å for Cu", "note": "The lattice lengths are the unstrained crystal's, and the bare levels the strained film's.", "hse06_gap_eV": 2.58, "r2scan_rvv10_gap_without_spin_orbit_coupling_eV": 1.81, "spin_orbit_coupling_included": true, "bare_ionisation_energy_eV": 7.53, "bare_electron_affinity_eV": 4.95}, "fit": "2 cells of Cu₃NbS₄(110) on 2 of PbTi₃O₇(100), with [1-10] along [010], in 81.7 Å² and 212 atoms; the film is strained by −1.1% and −1.6% in the plane and +1.0% along its normal", "values": {"valence_offset_eV": 1.17, "conduction_offset_eV": 0.49, "work_of_separation_J_per_m2": null, "shortest_distance_across_A": 1.82, "interface_dipole_eV": null, "alignment": "staggered (type II), with the lower conduction edge in PbTi₃O₇ and the higher valence edge in Cu₃NbS₄"}, "standard_errors": {}, "definitions": {"valence_offset_eV": "The film's valence edge less the substrate's.", "conduction_offset_eV": "The film's conduction edge less the substrate's.", "work_of_separation_J_per_m2": "The energy to part the interface into two relaxed slabs, with the film still strained.", "shortest_distance_across_A": "The shortest distance between an atom of the substrate and one of the film.", "interface_dipole_eV": "How far joining raises the film's levels against the substrate's, from where a common vacuum level puts them."}, "search": ["PbTi₃O₇ ends, before relaxing and in one cell of its face, in PbO, O at 1.0 Å, TiO₂ at 1.6 Å, Ti at 2.0 Å (the cut goes through a plane of Pb₂O, and leaves it partly filled, with PbO)", "Cu₃NbS₄ ends, before relaxing and in one cell of its face, in CuS, CuNbS₂ at 1.9 Å (the cut goes through a plane of Cu₂S₂, and leaves it partly filled, with CuS)"], "other_endings": [], "bonding": "shortest distance across 1.82 Å (Cu–O, the film's atom first); contacts within 1.17 times their covalent radii and 0.7 Å of both atoms' shortest: Cu–O 2.4 per nm² at 1.82–1.89 Å, S–Pb 1.2 per nm² at 2.77 Å", "structure": {"cell_A": [[7.616, 0.0, 0.0], [0.0, 10.722, 0.0], [0.0, 0.0, 53.76]], "symbols": "Pb O O O Ti O Ti O O Ti O O Ti O O Ti O Ti O O O Pb Pb O O O Ti O Ti O O Ti O O Ti O O Ti O Ti O O O Pb Pb O O O Ti O Ti O O Ti O O Ti O O Ti O Ti O O O Pb Pb O O O Ti O Ti O O Ti O O Ti O O Ti O Ti O O O Pb Pb O O O Ti O Ti O O Ti O O Ti O O Ti O Ti O O O Pb Pb O O O Ti O Ti O O Ti O O Ti O O Ti O Ti O O O Pb Cu S Cu Nb S S S Cu Cu S Cu Nb S S S Cu Cu S Cu Nb S S S Cu Cu S Cu Nb S S S Cu Cu S Cu Nb S S S Cu Cu S Cu Nb S S S Cu Cu S Cu Nb S S S Cu Cu S Cu Nb S S S Cu Cu S Cu Nb S S S Cu Cu S Cu Nb S S S Cu", "substrate_atoms": 132, "positions_from_the_learned_potential_A": [[2.68, 4.62, 6.8], [1.06, 6.36, 7.14], [0.9, 3.63, 7.8], [2.85, 0.63, 8.36], [2.87, 9.65, 8.61], [0.97, 9.14, 8.24], [0.98, 7.16, 8.69], [2.88, 7.55, 9.06], [0.95, 5.49, 9.68], [0.92, 3.53, 9.63], [2.83, 3.2, 9.77], [0.94, 1.58, 10.12], [2.84, 1.29, 10.26], [2.86, 9.93, 10.44], [0.96, 7.81, 10.99], [2.87, 8.14, 11.31], [2.86, 6.2, 11.64], [0.96, 5.78, 11.62], [0.94, 3.97, 11.65], [2.85, 1.45, 12.12], [2.86, 8.66, 12.98], [0.95, 0.26, 13.23], [2.86, 3.49, 13.32], [0.95, 5.81, 13.56], [0.95, 2.31, 14.36], [2.86, 10.49, 14.9], [2.86, 8.67, 14.92], [0.95, 8.26, 14.94], [0.95, 6.25, 15.27], [2.86, 6.67, 15.6], [0.95, 4.53, 16.1], [0.95, 2.54, 16.2], [2.86, 2.22, 16.36], [0.95, 0.59, 16.7], [2.86, 0.27, 16.86], [2.86, 9.01, 16.96], [0.95, 6.86, 17.46], [2.86, 7.28, 17.79], [2.86, 5.27, 18.12], [0.95, 4.86, 18.14], [0.95, 3.04, 18.16], [2.86, 0.5, 18.7], [2.86, 7.72, 19.5], [0.95, 10.04, 19.74], [2.86, 2.55, 19.83], [0.95, 4.88, 20.08], [0.94, 1.39, 20.91], [2.88, 9.57, 21.38], [2.86, 7.76, 21.43], [0.95, 7.35, 21.43], [0.95, 5.41, 21.75], [2.87, 5.73, 22.06], [0.95, 3.61, 22.6], [0.95, 1.55, 22.77], [2.87, 1.29, 22.94], [0.94, 10.37, 23.15], [2.83, 10.04, 23.38], [2.92, 8.06, 23.36], [0.95, 5.96, 23.88], [2.8, 6.41, 24.37], [2.82, 4.44, 24.82], [0.96, 3.89, 24.45], [0.99, 2.19, 24.69], [2.71, 9.98, 25.16], [2.57, 7.22, 25.87], [1.02, 9.0, 26.48], [6.48, 4.62, 6.8], [4.87, 6.36, 7.14], [4.71, 3.63, 7.8], [6.66, 0.63, 8.36], [6.68, 9.65, 8.61], [4.77, 9.14, 8.24], [4.79, 7.16, 8.69], [6.69, 7.55, 9.06], [4.76, 5.49, 9.68], [4.73, 3.53, 9.63], [6.64, 3.2, 9.77], [4.74, 1.58, 10.12], [6.65, 1.29, 10.26], [6.67, 9.93, 10.44], [4.77, 7.81, 10.99], [6.67, 8.14, 11.31], [6.67, 6.2, 11.64], [4.77, 5.78, 11.62], [4.75, 3.97, 11.65], [6.65, 1.45, 12.12], [6.66, 8.66, 12.98], [4.76, 0.26, 13.23], [6.66, 3.49, 13.32], [4.76, 5.81, 13.56], [4.76, 2.31, 14.36], [6.66, 10.49, 14.9], [6.66, 8.67, 14.92], [4.76, 8.26, 14.94], [4.76, 6.25, 15.27], [6.66, 6.67, 15.6], [4.76, 4.53, 16.1], [4.76, 2.54, 16.2], [6.66, 2.22, 16.36], [4.76, 0.59, 16.7], [6.66, 0.27, 16.86], [6.66, 9.01, 16.96], [4.76, 6.86, 17.46], [6.66, 7.28, 17.79], [6.66, 5.27, 18.12], [4.76, 4.86, 18.14], [4.76, 3.04, 18.16], [6.66, 0.5, 18.7], [6.66, 7.72, 19.5], [4.76, 10.04, 19.74], [6.66, 2.55, 19.83], [4.76, 4.88, 20.08], [4.77, 1.37, 20.99], [6.62, 9.57, 21.42], [6.66, 7.78, 21.44], [4.77, 7.32, 21.42], [4.76, 5.4, 21.74], [6.65, 5.73, 22.09], [4.76, 3.64, 22.74], [4.76, 1.55, 22.8], [6.65, 1.3, 23.0], [4.76, 10.39, 23.37], [6.7, 10.05, 23.49], [6.63, 8.05, 23.42], [4.77, 6.04, 24.17], [6.73, 6.38, 24.35], [6.69, 4.41, 24.82], [4.75, 3.99, 24.56], [4.7, 2.25, 24.91], [6.78, 9.98, 25.26], [7.04, 7.06, 25.95], [4.7, 8.79, 25.83], [6.43, 6.45, 46.51], [4.63, 5.27, 46.96], [4.38, 9.37, 45.03], [4.29, 6.68, 45.12], [6.26, 8.01, 44.94], [2.47, 8.05, 45.05], [4.26, 5.39, 43.2], [2.39, 6.76, 43.14], [6.16, 6.66, 43.07], [0.49, 5.36, 43.06], [0.49, 9.37, 41.17], [0.5, 6.68, 41.16], [2.39, 8.01, 41.16], [6.22, 8.02, 41.16], [0.5, 5.37, 39.26], [6.21, 6.71, 39.22], [2.4, 6.7, 39.22], [4.31, 5.37, 39.17], [4.3, 9.37, 37.27], [4.31, 6.68, 37.27], [6.2, 8.01, 37.27], [2.42, 8.02, 37.27], [4.31, 5.37, 35.37], [2.4, 6.71, 35.33], [6.21, 6.7, 35.33], [0.5, 5.37, 35.28], [0.49, 9.37, 33.38], [0.5, 6.68, 33.38], [2.39, 8.01, 33.38], [6.22, 8.02, 33.38], [0.49, 5.35, 31.5], [6.2, 6.74, 31.41], [2.44, 6.64, 31.47], [4.36, 5.36, 31.38], [4.14, 9.24, 29.78], [4.26, 6.57, 29.4], [6.12, 8.02, 29.45], [2.35, 7.84, 29.53], [4.56, 5.13, 27.61], [6.15, 6.71, 27.59], [6.43, 1.09, 46.51], [4.63, 10.63, 46.96], [4.38, 4.0, 45.03], [4.29, 1.32, 45.12], [6.26, 2.65, 44.94], [2.47, 2.69, 45.05], [4.26, 0.03, 43.2], [2.39, 1.4, 43.14], [6.16, 1.3, 43.07], [0.49, 0.0, 43.06], [0.49, 4.01, 41.17], [0.5, 1.32, 41.16], [2.39, 2.65, 41.16], [6.22, 2.65, 41.16], [0.5, 0.0, 39.26], [6.21, 1.35, 39.22], [2.4, 1.34, 39.22], [4.31, 0.01, 39.17], [4.3, 4.01, 37.27], [4.31, 1.32, 37.27], [6.2, 2.65, 37.27], [2.42, 2.65, 37.27], [4.31, 0.0, 35.37], [2.4, 1.35, 35.33], [6.21, 1.34, 35.33], [0.5, 0.01, 35.28], [0.49, 4.01, 33.38], [0.5, 1.32, 33.38], [2.39, 2.65, 33.38], [6.22, 2.65, 33.38], [0.53, 10.72, 31.49], [6.22, 1.32, 31.42], [2.45, 1.37, 31.48], [4.31, 0.02, 31.44], [4.54, 3.93, 29.6], [4.27, 1.28, 29.46], [6.24, 2.45, 29.43], [2.55, 2.74, 29.65], [3.66, 10.48, 27.8], [4.17, 1.19, 26.31]], "relaxed_positions_A": [[2.68, 4.62, 6.8], [1.06, 6.36, 7.14], [0.9, 3.63, 7.8], [2.85, 0.63, 8.36], [2.87, 9.65, 8.61], [0.97, 9.14, 8.24], [0.98, 7.16, 8.69], [2.88, 7.55, 9.06], [0.95, 5.49, 9.68], [0.92, 3.53, 9.63], [2.83, 3.2, 9.77], [0.94, 1.58, 10.12], [2.84, 1.29, 10.26], [2.86, 9.93, 10.44], [0.96, 7.81, 10.99], [2.87, 8.14, 11.31], [2.86, 6.2, 11.64], [0.96, 5.78, 11.62], [0.94, 3.97, 11.65], [2.85, 1.45, 12.12], [2.86, 8.66, 12.98], [0.95, 0.26, 13.23], [2.86, 3.49, 13.32], [0.95, 5.81, 13.56], [0.95, 2.31, 14.36], [2.86, 10.49, 14.9], [2.86, 8.67, 14.92], [0.95, 8.26, 14.94], [0.95, 6.25, 15.27], [2.86, 6.67, 15.6], [0.95, 4.53, 16.1], [0.95, 2.54, 16.2], [2.86, 2.22, 16.36], [0.95, 0.59, 16.7], [2.86, 0.27, 16.86], [2.86, 9.01, 16.96], [0.95, 6.86, 17.46], [2.86, 7.28, 17.79], [2.86, 5.27, 18.12], [0.95, 4.86, 18.14], [0.95, 3.04, 18.16], [2.86, 0.5, 18.7], [2.86, 7.72, 19.5], [0.95, 10.04, 19.74], [2.86, 2.55, 19.83], [0.95, 4.88, 20.08], [0.94, 1.4, 20.9], [2.89, 9.57, 21.38], [2.86, 7.75, 21.44], [0.95, 7.34, 21.44], [0.95, 5.39, 21.76], [2.87, 5.71, 22.06], [0.95, 3.6, 22.61], [0.94, 1.54, 22.77], [2.86, 1.27, 22.93], [0.94, 10.36, 23.15], [2.82, 10.03, 23.39], [2.92, 8.05, 23.36], [0.95, 5.96, 23.88], [2.8, 6.4, 24.38], [2.82, 4.42, 24.81], [0.96, 3.87, 24.46], [0.98, 2.17, 24.69], [2.68, 9.93, 25.16], [2.57, 7.21, 25.88], [1.01, 8.99, 26.53], [6.48, 4.62, 6.8], [4.87, 6.36, 7.14], [4.71, 3.63, 7.8], [6.66, 0.63, 8.36], [6.68, 9.65, 8.61], [4.77, 9.14, 8.24], [4.79, 7.16, 8.69], [6.69, 7.55, 9.06], [4.76, 5.49, 9.68], [4.73, 3.53, 9.63], [6.64, 3.2, 9.77], [4.74, 1.58, 10.12], [6.65, 1.29, 10.26], [6.67, 9.93, 10.44], [4.77, 7.81, 10.99], [6.67, 8.14, 11.31], [6.67, 6.2, 11.64], [4.77, 5.78, 11.62], [4.75, 3.97, 11.65], [6.65, 1.45, 12.12], [6.66, 8.66, 12.98], [4.76, 0.26, 13.23], [6.66, 3.49, 13.32], [4.76, 5.81, 13.56], [4.76, 2.31, 14.36], [6.66, 10.49, 14.9], [6.66, 8.67, 14.92], [4.76, 8.26, 14.94], [4.76, 6.25, 15.27], [6.66, 6.67, 15.6], [4.76, 4.53, 16.1], [4.76, 2.54, 16.2], [6.66, 2.22, 16.36], [4.76, 0.59, 16.7], [6.66, 0.27, 16.86], [6.66, 9.01, 16.96], [4.76, 6.86, 17.46], [6.66, 7.28, 17.79], [6.66, 5.27, 18.12], [4.76, 4.86, 18.14], [4.76, 3.04, 18.16], [6.66, 0.5, 18.7], [6.66, 7.72, 19.5], [4.76, 10.04, 19.74], [6.66, 2.55, 19.83], [4.76, 4.88, 20.08], [4.77, 1.38, 20.98], [6.61, 9.57, 21.41], [6.66, 7.78, 21.45], [4.77, 7.31, 21.42], [4.76, 5.39, 21.75], [6.65, 5.72, 22.1], [4.76, 3.63, 22.73], [4.76, 1.55, 22.8], [6.65, 1.28, 22.98], [4.76, 10.39, 23.39], [6.69, 10.03, 23.51], [6.63, 8.05, 23.42], [4.77, 6.02, 24.15], [6.74, 6.37, 24.36], [6.69, 4.41, 24.81], [4.75, 3.99, 24.56], [4.72, 2.24, 24.89], [6.79, 9.95, 25.27], [7.06, 7.05, 25.96], [4.67, 8.78, 25.9], [6.42, 6.46, 46.51], [4.62, 5.28, 46.96], [4.37, 9.37, 45.04], [4.28, 6.69, 45.12], [6.25, 8.01, 44.94], [2.46, 8.06, 45.05], [4.25, 5.4, 43.2], [2.38, 6.77, 43.14], [6.15, 6.67, 43.07], [0.48, 5.37, 43.06], [0.48, 9.37, 41.17], [0.49, 6.69, 41.16], [2.38, 8.02, 41.16], [6.21, 8.02, 41.17], [0.49, 5.37, 39.27], [6.2, 6.71, 39.22], [2.39, 6.71, 39.22], [4.3, 5.37, 39.18], [4.29, 9.37, 37.28], [4.3, 6.69, 37.27], [6.19, 8.02, 37.27], [2.41, 8.02, 37.28], [4.3, 5.37, 35.38], [2.39, 6.71, 35.33], [6.2, 6.71, 35.33], [0.49, 5.37, 35.28], [0.48, 9.37, 33.39], [0.49, 6.69, 33.38], [2.38, 8.02, 33.38], [6.21, 8.02, 33.39], [0.49, 5.36, 31.49], [6.19, 6.74, 31.41], [2.44, 6.65, 31.48], [4.36, 5.37, 31.39], [4.16, 9.27, 29.73], [4.25, 6.59, 29.41], [6.12, 8.03, 29.45], [2.35, 7.88, 29.56], [4.56, 5.18, 27.6], [6.17, 6.73, 27.6], [6.42, 1.1, 46.51], [4.62, 10.64, 46.96], [4.37, 4.01, 45.04], [4.28, 1.33, 45.12], [6.25, 2.65, 44.94], [2.46, 2.7, 45.05], [4.25, 0.04, 43.2], [2.38, 1.41, 43.14], [6.15, 1.31, 43.07], [0.48, 0.01, 43.06], [0.48, 4.01, 41.17], [0.49, 1.33, 41.16], [2.38, 2.65, 41.16], [6.21, 2.66, 41.17], [0.49, 0.01, 39.27], [6.2, 1.35, 39.22], [2.39, 1.35, 39.22], [4.3, 0.01, 39.18], [4.29, 4.01, 37.28], [4.3, 1.33, 37.27], [6.19, 2.65, 37.27], [2.41, 2.66, 37.28], [4.3, 0.01, 35.38], [2.39, 1.35, 35.33], [6.2, 1.35, 35.33], [0.49, 0.01, 35.28], [0.48, 4.01, 33.39], [0.49, 1.33, 33.38], [2.38, 2.65, 33.38], [6.21, 2.66, 33.39], [0.52, 10.73, 31.49], [6.2, 1.32, 31.42], [2.44, 1.39, 31.47], [4.29, 0.03, 31.44], [4.53, 3.95, 29.59], [4.27, 1.31, 29.47], [6.24, 2.48, 29.45], [2.54, 2.76, 29.65], [3.65, 10.53, 27.79], [4.28, 1.21, 26.33]], "largest_force_eV_per_A": 0.062}, "notes_on_the_results": {"warnings": ["PbTi₃O₇'s bare levels, and so the dipole, are those of its partly filled plane, and may be far from a real surface's. So may the line-up, where the crystals hardly bond.", "Cu₃NbS₄'s bare levels, and so the dipole, are those of its partly filled plane, and may be far from a real surface's. So may the line-up, where the crystals hardly bond.", "The joined cell has rearranged, moving an atom of Cu in Cu₃NbS₄ by 2.3 Å, and another search could end elsewhere.", "The crystals have begun to react or mix, and the values include that. These atoms have lost at least half of their shortest bonds to their own crystal, and are bonded to the other: 1 Cu of Cu₃NbS₄ (from S to O).", "Alone, the slab of Cu₃NbS₄ has rearranged, moving an atom of Cu by 4.0 Å. Its bare levels are that slab's, and the work is measured against it.", "The joined cell is the search's own, and wasn't started again from the lower bare film, so it may not be the lowest. A lower one would have a higher work, and could have another line-up and dipole.", "The comparison with measurements had each search's own bare slabs and joined cell, so it doesn't test a work that is found this way.", "The comparison with measurements had no search of the whole zone, and took every spin–orbit shift from r²SCAN, so it doesn't test how the edges of PbTi₃O₇ are found here."], "why_null": "Values of work_of_separation_J_per_m2 and interface_dipole_eV that aren't known to be sound are left out."}, "run_times": ["structure search with the learned potential PET-MAD and D3 (212 atoms): 646 s on 16 vCPUs (AMD EPYC).", "r²SCAN+rVV10 potentials and edges of a bulk crystal in our DFT code, 2 runs (8 to 22 atoms): 8 to 18 s each on 16 vCPUs (AMD EPYC, Intel Xeon).", "HSE06 band edges of a bulk crystal in our DFT code (22 atoms): 10 s on 60 vCPUs (AMD EPYC).", "HSE06 band edges of a bulk crystal in our DFT code (8 atoms): 28 s on 16 vCPUs (AMD EPYC).", "r²SCAN+rVV10 relaxation of a slab in our DFT code, 3 runs (80 to 212 atoms): 57 to 1,151 s each on 16 vCPUs (AMD EPYC, Intel Xeon).", "r²SCAN+rVV10 single point of a slab in our DFT code, 3 runs (80 to 212 atoms): 69 to 400 s each on 16 vCPUs (AMD EPYC, Intel Xeon).", "r²SCAN+rVV10 relaxation of the film that starts from the table's slab in our DFT code (80 atoms): 70 s on 16 vCPUs (Intel Xeon).", "r²SCAN+rVV10 single point of the film that starts from the table's slab in our DFT code (80 atoms): 59 s on 16 vCPUs (Intel Xeon).", "HSE06 band edges of PbTi₃O₇, at listed points and over the zone, in our DFT code (22 atoms): 24 s on 16 vCPUs (AMD EPYC).", "HSE06 band edges of PbTi₃O₇ over the zone, without and with spin–orbit coupling, each started from r²SCAN, in our DFT code (22 atoms): 172 s on 16 vCPUs (Intel Xeon).", "HSE06 band edges of Cu₃NbS₄, at listed points and over the zone, in our DFT code (8 atoms): 17 s on 16 vCPUs (AMD EPYC)."]}